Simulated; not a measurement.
{"material": "Fd-3m ZrW₂(110) on R3m GeTe(11-20)", "family": "metals on semiconductors and insulators", "design": {"substrate": "GeTe", "film": "ZrW2", "fit": 1}, "method": "One abrupt interface between two stoichiometric slabs in vacuum, at 0 K, with the film strained to the substrate. Indices are on the axes of each space group's standard setting. Each crystal was relaxed beforehand in r²SCAN+rVV10 in VASP. The learned potential PET-MAD ranked its faces and endings, and with D3 chose the arrangement, and but for magnetic metals and some other magnets set the film's thinning and inner displacements and each slab's far face, which DFT holds as they are. r²SCAN+rVV10 in our DFT code (PAW, 480 eV, dipole correction) relaxed up to 6 Å on each side of the interface, and the same atoms of each slab alone, for up to three pairs of endings. The values are those of the pair with the highest work of separation less the cost of its two cuts, which is the potential's. Band edges are those of the unstrained bulk crystals in HSE06, plus any spin–orbit shift, lined up by the atoms' potentials in each slab's middle, and followed to the interface along any field there. The spin–orbit shifts of GeTe are HSE06's own, on that build. They're how far the whole zone's edges move, against the mean potential, when the coupling is turned on.", "check_against_measurements": {"summary": "The barriers were compared with published measurements on 249 pairs, whatever face was measured and with a pair's two barriers related by its measured gap, and were 0.45 eV off for electrons and 0.53 for holes (root mean square), with the largest misses on wide gaps. Their differences between two substrates under one metal beat predicting none, though for electrons only narrowly without the gaps of over 5 eV, but those between two metals on one substrate didn't: they were 0.44 eV off against 0.38, though 70% of those measured at 0.2 eV or more had the right sign. The works were compared with those of 62 pairs, mostly from liquid drops on ceramics or glass and then raised by 28% (the median by which the solid metals' calculated surface energies exceed their liquids' measured surface tensions), and were 0.76 J/m² too high on average, most of all on nitrides, SiC and diamond, and their differences were worse than predicting none (1.04 against 0.54 J/m²). The dipole is unchecked. Where two metals' barriers were calculated to differ by 0.65 eV or more, the measured difference was typically a third of that, so a ranking of metals is the calculation's, and may not hold in real contacts. The 25 electron barriers that were calculated at 0.6 eV or less, with 1.5 eV or more for holes, were 0.5 eV too low on average. About a fifth of the library was added after this comparison: most of its magnets, ordered alloys and semimetals, every crystal of over 24 atoms, and those with Pr, Nd or a noble gas. Eleven electron barriers with those metals, seven of them Cr's, were then 0.77 eV off, or 0.43 without Cr on BN, which was 2.2 eV too low. Three more were stopped unfinished.", "properties": {"electron barrier": {"bar": "missed, with an error in a change of substrate of 0.63 eV, against a bar of 0.40 and 1.31 for predicting no change", "least_change_taken_as_resolved": "0.65 eV"}, "hole barrier": {"bar": "missed, with an error in a change of substrate of 0.80 eV, against a bar of 0.40 and 1.71 for predicting no change", "least_change_taken_as_resolved": "0.8 eV"}}, "failed": {"a barrier's change between two metals on one substrate": "an error of 0.44 eV, against a bar of 0.40 and 0.38 for predicting no change", "work of separation": "an error in a change of 1.04 J/m², against a bar of 0.45 and 0.54 for predicting no change"}}, "known_limit": "Against measurements of liquid metals on crystals with a gap, this method's works of separation did worse than predicting no change. They are those of ideal, clean faces, and can be many times the measured ones, above all on diamond, SiC and nitrides. Our DFT code often warns that a k-mesh, which is shifted off Γ, lacks the crystal's symmetry. For 107 bulk crystals with that warning, the HSE06 gaps were within 0.1 eV of VASP's. Its effect on the slabs is untested.", "warnings": ["Nothing tests how far the two crystals would react in time, or whether this interface could be grown. Other faces, endings or oxygen contents can give very different values."], "caution": "Some of these results are doubtful; see the notes after them.", "substrate": {"formula": "GeTe", "space_group": "R3m", "lattice_lengths_A": [4.177, 4.177, 10.751], "face": "(11-20)", "cells_in_the_ending": 1, "outer_planes_before_relaxing": "GeTe, GeTe at 2.1 Å", "on_the_relaxed_bare_face": "each element's outermost atom lies at a depth of 0.0 Å for Te and 0.2 Å for Ge", "hse06_gap_eV": 0.6, "r2scan_rvv10_gap_without_spin_orbit_coupling_eV": 0.55, "spin_orbit_coupling_included": true, "bare_ionisation_energy_eV": 4.65, "bare_electron_affinity_eV": 4.05}, "film": {"formula": "ZrW2", "space_group": "Fd-3m", "lattice_lengths_A": [7.607, 7.607, 7.607], "face": "(110)", "cells_in_the_ending": 1, "outer_planes_before_relaxing": "W₂, Zr₂W₂ at 1.3 Å, W₂ at 2.7 Å", "on_the_relaxed_bare_face": "each element's outermost atom lies at a depth of 0.0 Å for W and 1.2 Å for Zr", "note": "The lattice lengths are the unstrained crystal's, and the bare levels the strained film's.", "bare_work_function_eV": 3.74}, "fit": "2 cells of ZrW₂(110) on 3 of GeTe(11-20), with [001] along [1-102], in 77.8 Å² and 126 atoms; the film is strained by −0.1% and −4.9% in the plane and +1.8% along its normal", "values": {"electron_barrier_eV": 0.49, "hole_barrier_eV": 0.11, "work_of_separation_J_per_m2": 3.14, "shortest_distance_across_A": 2.47, "interface_dipole_eV": -0.8}, "standard_errors": {"work_of_separation_J_per_m2": 0.03, "electron_barrier_eV": 0.03, "hole_barrier_eV": 0.03, "interface_dipole_eV": 0.18, "shortest_distance_across_A": 0.07}, "definitions": {"electron_barrier_eV": "The substrate's conduction edge less the Fermi level.", "hole_barrier_eV": "The Fermi level less the substrate's valence edge.", "work_of_separation_J_per_m2": "The energy to part the interface into two relaxed slabs, with the film still strained.", "shortest_distance_across_A": "The shortest distance between an atom of the substrate and one of the film.", "interface_dipole_eV": "How far joining raises the film's levels against the substrate's, from where a common vacuum level puts them.", "standard_errors": "Rough allowances for tied endings, a field in a slab, charge in r²SCAN's bands or a semimetal's gap on the k-mesh. They aren't statistical, and leave out the method's own error."}, "search": ["the learned potential PET-MAD, with D3's dispersion, relaxed 32 placings of 3 pairs of endings, and has a work of separation of 3.21 J/m² for this one", "GeTe ends, before relaxing and in one cell of its face, in GeTe, GeTe at 2.1 Å", "ZrW₂ ends, before relaxing and in one cell of its face, in W₂, Zr₂W₂ at 1.3 Å, W₂ at 2.7 Å"], "other_endings": ["in the same DFT with ZrW₂ ending in W, Zr₂W₂ at 1.3 Å, W₂ at 2.7 Å (the cut goes through a plane of W₂, and leaves it partly filled, with W), which ranks 0.08 J/m² behind: electron barrier 0.54 eV, hole barrier 0.06 eV, dipole −0.44 eV and work of separation 3.09 J/m², with a bare work function of 4.15 eV for ZrW₂ and W–Ge nearest across (its joined cell's furthest atom, of Ge, moved 2.06 Å; less sure, for a rearranged joined cell)", "in the same DFT with ZrW₂ ending in Zr₂W₂, W₂ at 1.3 Å, Zr₂W₂ at 2.7 Å, which ranks 0.16 J/m² behind: electron barrier 0.47 eV, hole barrier 0.13 eV, dipole −0.29 eV and work of separation 2.98 J/m², with a bare work function of 4.24 eV for ZrW₂ and W–Ge nearest across (its joined cell's furthest atom, of Ge, moved 2.45 Å; less sure, for a rearranged joined cell and the start of a reaction or of mixing)", "another pair of endings ties with the first, in this ranking or in the potential's alone, so its values could have come first"], "bonding": "shortest distance across 2.47 Å (W–Ge, the film's atom first); contacts within 1.17 times their covalent radii and 0.7 Å of both atoms' shortest: W–Ge 16.7 per nm² at 2.47–2.80 Å, W–Te 18.0 per nm² at 2.65–3.14 Å, Zr–Ge 5.1 per nm² at 2.81–2.86 Å, Zr–Te 5.1 per nm² at 3.00–3.14 Å", "structure": {"cell_A": [[4.6, 6.002, 0.0], [-8.358, 6.002, 0.0], [0.0, 0.0, 48.0]], "symbols": "Ge Te Ge Te Ge Te Ge Te Ge Te Ge Te Ge Te Ge Te Ge Te Ge Te Ge Te Ge Te Ge Te Ge Te Ge Te Ge Te Ge Te Ge Te Ge Te Ge Te Ge Te Ge Te Ge Te Ge Te Ge Te Ge Te Ge Te Ge Te Ge Te Ge Te Ge Te Ge Te Ge Te Zr Zr W W W W Zr Zr W W W W Zr Zr W W W W Zr Zr W W W W Zr Zr W W W W Zr Zr W W W W Zr Zr W W W W Zr Zr W W W W Zr Zr W W W W Zr Zr W W W W", "substrate_atoms": 66, "positions_from_the_learned_potential_A": [[-4.34, 6.07, 7.07], [0.07, 8.76, 6.8], [-1.96, 8.94, 8.68], [-6.56, 5.78, 8.87], [-4.13, 6.08, 11.14], [0.1, 8.8, 11.07], [-1.76, 8.99, 13.13], [-6.51, 5.79, 13.13], [-4.06, 5.99, 15.22], [0.11, 8.8, 15.22], [-1.76, 8.99, 17.31], [-6.51, 5.79, 17.31], [-4.06, 5.99, 19.39], [0.11, 8.8, 19.39], [-1.76, 8.99, 21.48], [-6.51, 5.79, 21.48], [-4.17, 5.94, 23.55], [0.12, 8.78, 23.7], [-1.92, 9.02, 25.56], [-6.35, 5.73, 25.71], [-3.88, 5.15, 28.21], [-0.01, 8.15, 27.71], [4.3, 6.07, 7.07], [-4.25, 8.76, 6.8], [2.08, 2.94, 8.68], [2.08, 5.78, 8.87], [-0.09, 0.08, 11.14], [-4.22, 8.8, 11.07], [2.28, 2.99, 13.13], [2.13, 5.79, 13.13], [4.58, 5.99, 15.22], [-4.21, 8.8, 15.22], [2.28, 2.99, 17.31], [2.13, 5.79, 17.31], [4.58, 5.99, 19.39], [-4.21, 8.8, 19.39], [2.28, 2.99, 21.48], [2.13, 5.79, 21.48], [4.49, 5.94, 23.77], [-4.18, 8.77, 23.57], [2.11, 2.93, 25.39], [2.11, 5.62, 25.91], [-4.09, 11.13, 28.08], [-4.69, 8.21, 27.94], [-0.02, 6.07, 7.07], [-0.21, 2.76, 6.8], [-2.24, 2.94, 8.68], [-2.24, 5.78, 8.87], [0.19, 6.08, 11.14], [-0.18, 2.79, 11.07], [-2.04, 2.99, 13.13], [-2.19, 5.79, 13.13], [0.26, 5.99, 15.22], [-0.17, 2.79, 15.22], [-2.04, 2.99, 17.31], [-2.19, 5.79, 17.31], [0.26, 5.99, 19.39], [-0.17, 2.79, 19.39], [-2.04, 2.99, 21.48], [-2.19, 5.79, 21.48], [0.11, 5.94, 23.81], [-0.21, 2.78, 23.75], [-2.24, 3.21, 25.85], [-2.24, 5.89, 25.46], [-0.64, 5.14, 28.21], [0.21, 2.16, 27.94], [-5.01, 3.69, 41.12], [-3.69, 9.62, 41.12], [-6.43, 8.15, 41.2], [-4.35, 6.65, 41.16], [-6.55, 5.9, 39.96], [2.03, 4.41, 39.96], [-4.83, 8.15, 38.54], [0.31, 2.16, 38.54], [-2.05, 9.66, 38.55], [-4.14, 11.16, 38.54], [-2.16, 7.41, 37.16], [-6.55, 5.91, 37.16], [-0.86, 0.66, 35.8], [-3.67, 9.65, 35.8], [-6.44, 8.16, 35.8], [-4.35, 6.66, 35.8], [-6.55, 5.91, 34.44], [-2.16, 7.41, 34.44], [-4.83, 8.17, 33.07], [-3.89, 5.15, 33.08], [-2.05, 9.67, 33.06], [-4.14, 11.16, 33.05], [-2.14, 7.42, 31.71], [-6.56, 5.9, 31.68], [-5.08, 3.68, 30.34], [-3.65, 9.65, 30.42], [-6.43, 8.16, 30.27], [-4.39, 6.64, 30.43], [-6.43, 5.95, 28.69], [-2.22, 7.32, 29.03], [-0.83, 0.69, 41.12], [0.48, 6.62, 41.12], [-2.25, 5.15, 41.2], [-0.17, 3.65, 41.16], [-2.37, 2.9, 39.96], [-2.15, 7.41, 39.96], [-0.65, 5.15, 38.54], [-3.87, 5.16, 38.54], [2.13, 6.66, 38.55], [0.04, 8.16, 38.54], [2.02, 4.41, 37.16], [-2.37, 2.91, 37.16], [-5.03, 3.66, 35.8], [0.51, 6.65, 35.8], [-2.26, 5.16, 35.8], [-0.17, 3.66, 35.8], [-2.37, 2.91, 34.44], [2.02, 4.41, 34.44], [-0.64, 5.16, 33.08], [0.31, 2.14, 33.06], [2.13, 6.65, 33.05], [0.04, 8.16, 33.06], [2.03, 4.41, 31.67], [-2.39, 2.88, 31.69], [-0.87, 0.66, 30.38], [0.54, 6.63, 30.34], [-2.27, 5.14, 30.41], [-0.15, 3.65, 30.41], [-2.32, 3.04, 28.87], [1.95, 4.46, 28.8]], "relaxed_positions_A": [[-4.34, 6.07, 7.07], [0.07, 8.76, 6.8], [-1.96, 8.94, 8.68], [-6.56, 5.78, 8.87], [-4.13, 6.08, 11.14], [0.1, 8.8, 11.07], [-1.76, 8.99, 13.13], [-6.51, 5.79, 13.13], [-4.06, 5.99, 15.22], [0.11, 8.8, 15.22], [-1.76, 8.99, 17.31], [-6.51, 5.79, 17.31], [-4.06, 5.99, 19.39], [0.11, 8.8, 19.39], [-1.76, 8.99, 21.48], [-6.51, 5.79, 21.48], [-4.18, 6.0, 23.61], [0.17, 8.76, 23.54], [-1.77, 9.04, 25.41], [-6.38, 5.7, 25.58], [-3.98, 4.76, 28.11], [-0.1, 7.89, 27.59], [4.3, 6.07, 7.07], [-4.25, 8.76, 6.8], [2.08, 2.94, 8.68], [2.08, 5.78, 8.87], [-0.09, 0.08, 11.14], [-4.22, 8.8, 11.07], [2.28, 2.99, 13.13], [2.13, 5.79, 13.13], [4.58, 5.99, 15.22], [-4.21, 8.8, 15.22], [2.28, 2.99, 17.31], [2.13, 5.79, 17.31], [4.58, 5.99, 19.39], [-4.21, 8.8, 19.39], [2.28, 2.99, 21.48], [2.13, 5.79, 21.48], [4.45, 5.97, 23.7], [-4.16, 8.79, 23.54], [2.05, 2.96, 25.3], [2.1, 5.59, 25.74], [-4.14, 10.78, 27.99], [-4.71, 7.9, 27.87], [-0.02, 6.07, 7.07], [-0.21, 2.76, 6.8], [-2.24, 2.94, 8.68], [-2.24, 5.78, 8.87], [0.19, 6.08, 11.14], [-0.18, 2.79, 11.07], [-2.04, 2.99, 13.13], [-2.19, 5.79, 13.13], [0.26, 5.99, 15.22], [-0.17, 2.79, 15.22], [-2.04, 2.99, 17.31], [-2.19, 5.79, 17.31], [0.26, 5.99, 19.39], [-0.17, 2.79, 19.39], [-2.04, 2.99, 21.48], [-2.19, 5.79, 21.48], [0.17, 5.95, 23.65], [-0.28, 2.78, 23.75], [-2.11, 3.47, 26.2], [-2.29, 6.09, 25.65], [-0.64, 4.74, 28.09], [0.15, 1.78, 27.86], [-5.04, 3.32, 41.04], [-3.73, 9.25, 41.04], [-6.47, 7.78, 41.12], [-4.38, 6.28, 41.08], [-6.59, 5.53, 39.88], [2.0, 4.04, 39.88], [-4.87, 7.78, 38.47], [0.27, 1.79, 38.46], [-2.08, 9.29, 38.47], [-4.18, 10.79, 38.47], [-2.19, 7.04, 37.08], [-6.58, 5.54, 37.08], [-0.89, 0.29, 35.72], [-3.71, 9.28, 35.73], [-6.48, 7.79, 35.73], [-4.39, 6.29, 35.73], [-6.59, 5.54, 34.36], [-2.19, 7.04, 34.36], [-4.87, 7.78, 32.96], [-3.93, 4.79, 32.97], [-2.09, 9.29, 32.97], [-4.18, 10.79, 32.96], [-2.19, 7.03, 31.6], [-6.57, 5.54, 31.58], [-5.14, 3.27, 30.26], [-3.7, 9.28, 30.33], [-6.46, 7.79, 30.18], [-4.41, 6.29, 30.27], [-6.49, 5.63, 28.56], [-2.27, 6.85, 28.69], [-0.86, 0.32, 41.04], [0.45, 6.25, 41.04], [-2.29, 4.78, 41.12], [-0.2, 3.28, 41.08], [-2.41, 2.53, 39.88], [-2.18, 7.04, 39.88], [-0.69, 4.78, 38.47], [-3.91, 4.79, 38.46], [2.09, 6.29, 38.47], [0.0, 7.79, 38.47], [1.99, 4.04, 37.08], [-2.4, 2.54, 37.08], [-5.07, 3.29, 35.72], [0.47, 6.28, 35.73], [-2.3, 4.79, 35.73], [-0.21, 3.29, 35.73], [-2.41, 2.54, 34.36], [1.98, 4.04, 34.36], [-0.67, 4.78, 32.96], [0.27, 1.79, 32.96], [2.09, 6.29, 32.96], [0.0, 7.78, 32.95], [1.99, 4.04, 31.58], [-2.43, 2.53, 31.59], [-0.89, 0.29, 30.31], [0.5, 6.28, 30.22], [-2.3, 4.79, 30.27], [-0.19, 3.27, 30.28], [-2.4, 2.68, 28.78], [1.88, 4.12, 28.68]], "largest_force_eV_per_A": 0.033}, "notes_on_the_results": {"warnings": ["The joined cell has rearranged, moving an atom of Ge in GeTe by 1.6 Å, and another search could end elsewhere.", "The comparison with measurements had no search of the whole zone, and took every spin–orbit shift from r²SCAN, so it doesn't test how the edges of GeTe are found here."]}, "run_times": ["structure search with the learned potential PET-MAD and D3 (126 atoms): 260 s on 16 vCPUs (Intel Xeon).", "r²SCAN+rVV10 potentials and edges of a bulk crystal in our DFT code (2 atoms): 11 s on 16 vCPUs (AMD EPYC).", "HSE06 band edges of a bulk crystal in our DFT code (2 atoms): 11 s on 16 vCPUs (AMD EPYC).", "r²SCAN+rVV10 relaxation of a slab in our DFT code, 8 runs (60 to 126 atoms): 47 to 1,486 s each on 16 vCPUs (AMD EPYC, Intel Xeon).", "r²SCAN+rVV10 single point of a slab in our DFT code, 3 runs (126 atoms): 168 to 196 s each on 60 vCPUs (AMD EPYC, Intel Xeon).", "r²SCAN+rVV10 single point of a slab in our DFT code, 4 runs (60 to 66 atoms): 66 to 176 s each on 16 vCPUs (AMD EPYC, Intel Xeon).", "HSE06 band edges of GeTe, at listed points and over the zone, in our DFT code (2 atoms): 11 s on 16 vCPUs (AMD EPYC).", "HSE06 band edges of GeTe over the zone, without and with spin–orbit coupling, each started from r²SCAN, in our DFT code (2 atoms): 110 s on 16 vCPUs (Intel Xeon)."]}